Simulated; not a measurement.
{"formula": "La2PdGa7", "space_group": "P4mm", "property": "plasma frequency and Fermi velocity", "method": {"name": "r²SCAN", "program": "The DFT code and BoltzTraP2 26.3.1", "known_error": "In our tests on 28 metals, its plasma frequencies missed the measured ones by 13% in the median and were mostly too high, most of all in the magnets Fe and FeSn, at 1.7 and 2.6 times the measured."}, "notes": ["BoltzTraP2 interpolated the bands from 660 irreducible k-points. The sums over the Fermi surface are at 300 K, without spin–orbit coupling. The plasma frequency is Drude's, unscreened. All electrons are taken to have one mean free path λ, which isn't calculated. Correlations that make electrons heavier are left out."], "values": {"plasma_frequency_eV": 3.17, "rms_fermi_velocity_1e5_m_per_s": 5.61, "resistivity_times_mean_free_path_1e-16_ohm_m2": 30.5, "lowest_plasma_frequency_eV": 2.14, "highest_plasma_frequency_eV": 3.58, "resistivity_times_mean_free_path_along_best_axis_1e-16_ohm_m2": 24.7, "resistivity_times_mean_free_path_along_worst_axis_1e-16_ohm_m2": 57.8}, "structure": {"cell": {"a": 4.384, "c": 10.483}, "sites": [["La", "1a", 0, 0, 0], ["La", "1b", 0.5, 0.5, 0.4941], ["Pd", "1a", 0, 0, 0.3579], ["Ga", "1a", 0, 0, 0.5933], ["Ga", "1b", 0.5, 0.5, 0.1039], ["Ga", "1b", 0.5, 0.5, 0.8674], ["Ga", "2c", 0.5, 0, 0.2438], ["Ga", "2c", 0.5, 0, 0.7372]], "relaxed_in": "r²SCAN", "starting_structure": "a guess, made by putting other elements into another crystal's structure, and relaxing or resizing it with learned potentials"}, "ground_state": {"method": "r²SCAN", "program": "dft", "energy_above_hull_meV_per_atom": 0, "magnetic_order": "none"}, "notes_on_the_results": {"notes": ["The plasma frequency is 3.58 eV in the ab plane and 2.14 along c, with a root mean square of 3.17. On their own k-mesh, these sums have 0.25 states per eV and atom at the Fermi level.", "The resistivity times λ is 24.7 × 10⁻¹⁶ Ω m² in the ab plane and 57.8 along c, with a harmonic mean of 30.5."]}, "run_times": {"this_property": ["r²SCAN single point with band energies (10 atoms, 256 k-points, bands at 50 k-points): 35 s on 4 vCPUs (AMD EPYC).", "r²SCAN single point with band energies, 6 runs (10 atoms, 256 k-points): from 15 s (bands at 115 k-points) to 41 s (bands at 320 k-points) on 16 vCPUs, summing to 3.1 min.", "BoltzTraP2, band interpolation and Boltzmann transport, 4 runs (10 atoms): from 4 s (6 bands, 50 irreducible k-points) to 6 s (6 bands, 660 irreducible k-points) on 4 vCPUs (AMD EPYC), summing to 20 s.", "Together these used 53 vCPU-minutes."]}}